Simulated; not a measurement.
{"formula": "Sr14Al8As3", "space_group": "R-3", "property": "orbital make-up of the electronic states", "method": {"name": "r²SCAN, with Löwdin's projections of the states", "program": "our DFT code", "known_error": "In our tests on 61 crystals, our DFT code and VASP agreed within 0.05 eV on a centre and 1 point on a share nine times in ten, but another choice of orbitals often changes a share by 10 to 60% of itself, and typically moves a centre by 0.1 eV, or by 0.3 for an early metal's d and 0.7 for a metal's p."}, "notes": ["Our DFT code projects the states on free atoms' orbitals, made orthogonal by Löwdin's method, and our own script averages over energy, so counts and shares are approximate.", "A shell's centre is the mean energy of the middle 80% of its filled states, over all its element's atoms, and its marks are the means around their 10% and 90% points. Its count includes its share of the bonds, so a formally empty shell has one too.", "Energies are from the Fermi level, and states are counted down to −17 eV. A shell may have gaps between its marks, so its centre is a mean and needn't be a level. Weight in a distant band can pull a mark far out, and the centre too.", "Densities of states are of both spins, and are converged to about 5%, except beside narrow peaks and in dips. Those at the Fermi level are averaged over about 0.1 eV, so beside a steep edge they take in its tail.", "The rest of the states lies in shells that aren't named, such as most elements' outer s, or in no orbital, as between the atoms. Most metals' empty p shells aren't projected on, so their neighbours' counts and shares take in part of that weight.", "The empty d shell of Sr is projected on for the shares, and not for the counts.", "The d shell of Sr is wide enough to take in part of the neighbours' states, so its weight at the Fermi level can be too high."], "caution": "The crystal's structure or ground state is in some doubt; see the notes after the results.", "structure": {"cell": {"a": 11.907, "c": 39.901}, "sites": [["Sr", "3a", 0, 0, 0], ["Sr", "3b", 0, 0, 0.5], ["Sr", "6c", 0, 0, 0.0915], ["Sr", "18f", 0.0027, 0.3745, 0.7896], ["Sr", "18f", 0.007, 0.494, 0.3034], ["Sr", "18f", 0.0211, 0.7308, 0.784], ["Sr", "18f", 0.0855, 0.8663, 0.2899], ["Al", "6c", 0, 0, 0.223], ["Al", "6c", 0, 0, 0.3569], ["Al", "18f", 0.0054, 0.8724, 0.1672], ["Al", "18f", 0.0557, 0.9084, 0.4143], ["As", "18f", 0.0678, 0.5458, 0.6171]], "relaxed_in": "r²SCAN", "starting_structure": "a guess, made by putting other elements into another crystal's structure, and relaxing or resizing it with learned potentials"}, "values": {"filled_shells": {"Al 3p": {"electrons_per_atom": 2.9, "centre_eV": -2.02, "lower_mark_eV": null, "upper_mark_eV": -0.9}, "As 4s": {"electrons_per_atom": 1.8, "centre_eV": -10.68, "lower_mark_eV": -10.8, "upper_mark_eV": -10.3}, "As 4p": {"electrons_per_atom": 4.9, "centre_eV": -2.67, "lower_mark_eV": -3.3, "upper_mark_eV": -1.8}}, "states_at_the_fermi_level_per_eV_per_atom": 0.31, "mean_states_per_eV_per_atom_in_ranges_from_the_fermi_level": {"−1.5 to 0 eV": 0.44, "−0.3 to 0 eV": 0.27, "0 to 0.3 eV": 0.48, "0 to 1.5 eV": 0.85}, "shares_at_the_fermi_level_percent": {"Sr 4d": 65, "Al 3p": 19, "As 4p": 2, "the rest": 13}, "states_at_the_fermi_level_per_eV_per_atom_of_its_element": {"Sr 4d": 0.37, "Al 3p": 0.19, "As 4s": 0.012, "As 4p": 0.042}}, "ground_state": {"method": "r²SCAN", "program": "our DFT code", "energy_above_hull_meV_per_atom": 4, "magnetic_order": "ferromagnetic"}, "notes_on_the_results": {"notes": ["Part of Al 3p lies far down, among the s bands, which pull its lower mark down to −5.1 eV, so that isn't given as a value.", "Within 1.5 eV of the Fermi level the density of states, per eV and atom and averaged over about 0.1 eV, is highest (1.12) at +1.05 eV. Within 1.5 eV of the Fermi level it is lowest (0.068) at −0.65 eV.", "The remaining notes are on the crystal's structure and ground state.", "DFT often gives a metal weak moments that the real one lacks, so this one's may not be real."]}, "run_times": {"this_property": ["Our DFT code, r²SCAN single point with density of states, 4 runs (50 atoms, 4×4×4 k-mesh, 7×7×7 k-mesh for the density of states, spin-polarised): 11 to 38 min each on 16 vCPUs, summing to 2.0 h.", "Of these, the runs added for the analysis of the shells (methods run: r²SCAN) used 19 vCPU-hours.", "Of these, the runs added for the analysis of the Fermi level (methods run: r²SCAN) used 13 vCPU-hours.", "A calculation may also rest on runs that weren't added for it."]}}